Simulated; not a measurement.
{"property": "migration barrier, by several methods", "host": "SiGe", "host_structure": "ordered zinc-blende", "defect": "interstitial P", "charge": 1, "unpaired_electrons": 0, "definition": "The highest point of the lowest path that was found on which the guest can travel without end in at least one direction, counted from the defect's lowest form (a form is a relaxed local minimum), at a fixed charge and spin. As for diffusion in equilibrium, the path needn't pass through that form, though a guest that starts there has to get out of it first. The guest may take a host atom's site while that atom stays beside it (within 3.3 Å for the lowest form, unless the path has a lower one, and about 4.7 Å on the way, or 0.3 Å more in the larger cell). It leaves out the energy to form the defect, and any trapping at others. That path is r²SCAN's, for travel in all three dimensions. A rough first look in r²SCAN tried the charges +3, +1, 0 and −1. This one was taken as the lowest of those over part of the gap. It needn't be the stable one at a given Fermi level.", "in_every_method": "The structures are r²SCAN's, in fixed supercells on the host's r²SCAN lattice, and the other methods' values are at those. A method shares the doubts of those that it builds on. There is no zero-point, thermal or spin–orbit term, and the two functionals have no added dispersion term. The values are for supercells with no spin polarisation, and a state with opposite moments on two parts of the defect can be lower. A charged cell has a uniform background, and no correction, which would nearly cancel in a barrier.", "check_against_measurements": "The measured barriers were of guests and vacancies, mostly in silicon, all under 2.1 eV, and none of a halogen. RPA+ and CCSD(T) came no nearer than r²SCAN. The search can miss a lower form or path, which no later method would mend, and a measured barrier can include trapping or be along a harder direction.", "methods": [{"method": "r²SCAN", "program": "dft", "how": "Plane-wave PAW DFT, on the host's r²SCAN lattice, with the supercell fixed and all atoms free. Forms were relaxed from many starts and joined by climbing-image elastic bands, in r²SCAN at 420 eV, in 64 sites with 2×2×2 k-points. The search then went on from its low forms and hops in 216 sites with one mean-value k-point. In all it took 146 relaxations and 101 bands in r²SCAN. r²SCAN's barrier is from single points on the deciding structures, at 520 eV with 2×2×2 k-points. Those runs were made earlier, and aren't among the times below.", "known_error": "It missed 20 measured barriers in covalent semiconductors by 0.11 eV on average (at worst 0.75 too low).", "barrier_eV": 0.45}, {"method": "HSE06", "program": "dft", "how": "r²SCAN's value, plus the change from r²SCAN to HSE06 in self-consistent single points, in 64 sites at 520 eV with 2×2×2 k-points.", "known_error": "It missed 20 measured barriers in covalent semiconductors by 0.14 eV on average (at worst 0.76 too low).", "barrier_eV": 0.47}, {"method": "RPA+ on r²SCAN's orbitals", "program": "dft", "how": "r²SCAN's value, plus the change from r²SCAN to exact exchange with random-phase correlation and a local short-range correction, evaluated once on r²SCAN's orbitals. That is for the whole cell of 64 sites at 500 eV, without the cores' correlation, at the one k-point (½, ½, 0).", "known_error": "It missed 19 measured barriers in covalent semiconductors by 0.11 eV on average (at worst 0.78 too low). Another k-point moved its change by up to 0.24 eV in a test with a small gap, and by 0.03 or less in four others.", "barrier_eV": 0.46, "each_run_with_its_scf": ["15.3 minutes on 32 vCPUs, with 18 GiB", "15.9 minutes on 32 vCPUs, with 18 GiB"]}, {"method": "RPA+ on HSE06's orbitals", "program": "dft", "how": "HSE06's value, plus the change from HSE06 to exact exchange with random-phase correlation and a local short-range correction, evaluated once on HSE06's orbitals. That is for the whole cell of 64 sites at 500 eV, without the cores' correlation, at the one k-point (½, ½, 0).", "known_error": "It missed 20 measured barriers in covalent semiconductors by 0.11 eV on average (at worst 0.77 too low). Other k-points moved its change by up to 0.05 eV in five hops in Si and Ge.", "barrier_eV": 0.46, "each_run_with_its_scf": ["22.7 minutes on 32 vCPUs, with 24 GiB", "19.5 minutes on 32 vCPUs, with 24 GiB"]}, {"method": "CCSD(T) embedded in RPA+", "program": "dft", "how": "The value in RPA+ on HSE06's orbitals, plus the change when coupled cluster with singles, doubles and perturbative triples replaces it for 22 electrons on and around 1 P, 1 Ge and 4 Si, in the same cell and at the same k-point. It keeps about 8 to 11 virtual natural orbitals for each occupied one, with an MP2 correction for more. The rest of the crystal stays in RPA+.", "known_error": "It missed 20 measured barriers in covalent semiconductors by 0.11 eV on average (at worst 0.73 too low). A larger region or more virtual orbitals moved it by up to 0.03 eV in five simple closed-shell hops.", "doubts": ["Some of these results are doubtful; see the notes after them."], "barrier_eV": 0.42, "each_run_with_its_scf_and_rpa": ["37.2 minutes on 32 vCPUs, with 24 GiB", "32.9 minutes on 32 vCPUs, with 24 GiB"], "notes_on_the_results": {"doubts": ["The region's orbitals weren't clearly set apart from the rest in both structures, so the two regions may not be alike.", "The program warned of embedding_orbital_count_uncertain, as given below."]}}], "warnings_in_those_runs": {"correlation_precision": "With these settings, the correlated method runs partly below double precision.", "embedding_orbital_count_uncertain": "The ccsd_t region doesn't have a well-defined number of occupied orbitals, so its energy can jump between runs."}, "structures": {"about": "r²SCAN's places in the smaller cell, in Å, of the atoms near the change, at the minimum and then at the saddle, where like atoms are paired by nearness. The saddle needn't lie beside the minimum, so the arrows needn't show a single hop, and an atom's periodic image may be nearer to the guest than the place that is shown. A star marks CCSD(T)'s region.", "unit_cell_ang": [[5.545, 0.0, 0.0], [0.0, 5.545, 0.0], [0.0, 0.0, 5.545]], "supercell_ang": [[0.0, 0.0, 11.09], [11.09, 0.0, 0.0], [0.0, 11.09, 0.0]], "atoms": ["P* 0.00 0.00 0.00 → 0.13 -0.11 -0.44", "Ge* -0.55 -0.52 -2.08 → -1.36 -0.04 -2.19", "Si* 0.85 -2.05 0.33 → 0.91 -2.07 0.27", "Si* -2.05 0.86 0.32 → -1.89 0.84 0.26", "Si* -2.09 -2.08 -2.83 → -2.19 -2.12 -2.84", "Si* 0.94 0.97 -3.02 → 0.81 0.99 -2.76", "Ge 2.32 -0.60 1.59 → 2.28 -0.61 1.57", "Ge -0.60 2.32 1.59 → -0.54 2.31 1.57", "Ge -3.39 -0.55 -4.13 → -3.48 -0.63 -4.21", "Ge -3.31 2.16 -1.31 → -3.28 2.12 -1.39", "Si 0.82 0.83 2.87 → 0.83 0.82 2.88", "Ge -0.61 2.30 -4.22 → -0.56 2.31 -4.20", "Ge 2.15 2.17 -1.30 → 2.22 2.23 -1.27"]}, "run_times": ["r²SCAN single point, in the DFT code, 2 runs (65 atoms): 17 to 20 s each on 16 vCPUs (AMD EPYC).", "HSE06 single point, in the DFT code, 2 runs (65 atoms): 109 to 120 s each on 16 vCPUs (AMD EPYC).", "RPA+ single point on r²SCAN's orbitals, in the DFT code, 2 runs (65 atoms): 921 to 955 s each on 32 vCPUs (AMD EPYC).", "RPA+ single point on HSE06's orbitals, in the DFT code, 2 runs (65 atoms): 1,173 to 1,362 s each on 32 vCPUs (AMD EPYC).", "CCSD(T) within RPA+ single point on HSE06's orbitals, in the DFT code, 3 runs (65 atoms): 1,975 to 2,475 s each on 32 vCPUs (AMD EPYC)."]}